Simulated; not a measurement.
{"material": "I4/mmm NbGa₃(001) on I4₁/amd TiO₂(112)", "family": "metals on semiconductors and insulators", "design": {"substrate": "TiO2 I4_1/amd", "film": "NbGa3", "fit": 1}, "method": "One abrupt interface between two stoichiometric slabs in vacuum, at 0 K, with the film strained to the substrate. Indices are on the axes of each space group's standard setting. Each crystal was relaxed beforehand in r²SCAN+rVV10 in VASP. The learned potential PET-MAD ranked its faces and endings, and with D3 chose the arrangement, and but for magnetic metals and some other magnets set the film's thinning and inner displacements and each slab's far face, which DFT holds as they are. r²SCAN+rVV10 in our DFT code (PAW, 480 eV, dipole correction) relaxed up to 6 Å on each side of the interface, and the same atoms of each slab alone, for up to three pairs of endings. The values are those of the pair with the highest work of separation less the cost of its two cuts, which is the potential's less what the bare slabs gain in DFT. Band edges are those of the unstrained bulk crystals in HSE06, plus any spin–orbit shift from r²SCAN in VASP, lined up by the atoms' potentials in each slab's middle, and followed to the interface along any field there.", "check_against_measurements": {"summary": "The barriers were compared with published measurements on 249 pairs, whatever face was measured and with a pair's two barriers related by its measured gap, and were 0.45 eV off for electrons and 0.53 for holes (root mean square), with the largest misses on wide gaps. Their differences between two substrates under one metal beat predicting none, though for electrons only narrowly without the gaps of over 5 eV, but those between two metals on one substrate didn't: they were 0.44 eV off against 0.38, though 70% of those measured at 0.2 eV or more had the right sign. The works were compared with those of 62 pairs, mostly from liquid drops on ceramics or glass and then raised by 28% (the median by which the solid metals' calculated surface energies exceed their liquids' measured surface tensions), and were 0.76 J/m² too high on average, most of all on nitrides, SiC and diamond, and their differences were worse than predicting none (1.04 against 0.54 J/m²). The dipole is unchecked. Where two metals' barriers were calculated to differ by 0.65 eV or more, the measured difference was typically a third of that, so a ranking of metals is the calculation's, and may not hold in real contacts. The 25 electron barriers that were calculated at 0.6 eV or less, with 1.5 eV or more for holes, were 0.5 eV too low on average. About a fifth of the library was added after this comparison: most of its magnets, ordered alloys and semimetals, every crystal of over 24 atoms, and those with Pr, Nd or a noble gas. Eleven electron barriers with those metals, seven of them Cr's, were then 0.77 eV off, or 0.43 without Cr on BN, which was 2.2 eV too low. Three more were stopped unfinished.", "properties": {"electron barrier": {"bar": "missed, with an error in a change of substrate of 0.63 eV, against a bar of 0.40 and 1.31 for predicting no change", "least_change_taken_as_resolved": "0.65 eV"}, "hole barrier": {"bar": "missed, with an error in a change of substrate of 0.80 eV, against a bar of 0.40 and 1.71 for predicting no change", "least_change_taken_as_resolved": "0.8 eV"}}, "failed": {"a barrier's change between two metals on one substrate": "an error of 0.44 eV, against a bar of 0.40 and 0.38 for predicting no change", "work of separation": "an error in a change of 1.04 J/m², against a bar of 0.45 and 0.54 for predicting no change"}}, "known_limit": "Against measurements of liquid metals on crystals with a gap, this method's works of separation did worse than predicting no change. They are those of ideal, clean faces, and can be many times the measured ones, above all on diamond, SiC and nitrides. Our DFT code often warns that a k-mesh, which is shifted off Γ, lacks the crystal's symmetry. For 107 bulk crystals with that warning, the HSE06 gaps were within 0.1 eV of VASP's. Its effect on the slabs is untested.", "warnings": ["Nothing tests how far the two crystals would react in time, or whether this interface could be grown. Other faces, endings or oxygen contents can give very different values."], "caution": "Some of these results are doubtful; see the notes after them.", "substrate": {"formula": "TiO2", "space_group": "I4_1/amd", "lattice_lengths_A": [3.785, 3.785, 9.516], "face": "(112)", "cells_in_the_ending": 1, "outer_planes_before_relaxing": "O₂, Ti₂ at 1.0 Å, O₂ at 1.9 Å, O₂ at 2.3 Å", "on_the_relaxed_bare_face": "each element's outermost atom lies at a depth of 0.0 Å for O and 1.0 Å for Ti", "hse06_gap_eV": 3.59, "r2scan_rvv10_gap_without_spin_orbit_coupling_eV": 2.48, "spin_orbit_coupling_included": false, "bare_ionisation_energy_eV": 8.76, "bare_electron_affinity_eV": 5.17}, "film": {"formula": "NbGa3", "space_group": "I4/mmm", "lattice_lengths_A": [3.779, 3.779, 8.69], "face": "(001)", "cells_in_the_ending": 1, "outer_planes_before_relaxing": "NbGa, Ga₂ at 2.2 Å", "on_the_relaxed_bare_face": "each element's outermost atom lies at a depth of 0.0 Å for Ga and 0.5 Å for Nb", "note": "The lattice lengths are the unstrained crystal's, and the bare levels the strained film's.", "bare_work_function_eV": 4.45}, "fit": "2 cells of NbGa₃(001) on 1 of TiO₂(112), with [1-10] along [1-10], in 29.2 Å² and 72 atoms; the film is strained by +2.2% and +0.2% in the plane and −0.5% along its normal", "values": {"electron_barrier_eV": 0.26, "hole_barrier_eV": 3.33, "work_of_separation_J_per_m2": 1.43, "shortest_distance_across_A": 2.07, "interface_dipole_eV": -0.99}, "standard_errors": {"electron_barrier_eV": 0.2, "hole_barrier_eV": 0.2, "interface_dipole_eV": 0.2}, "definitions": {"electron_barrier_eV": "The substrate's conduction edge less the Fermi level.", "hole_barrier_eV": "The Fermi level less the substrate's valence edge.", "work_of_separation_J_per_m2": "The energy to part the interface into two relaxed slabs, with the film still strained.", "shortest_distance_across_A": "The shortest distance between an atom of the substrate and one of the film.", "interface_dipole_eV": "How far joining raises the film's levels against the substrate's, from where a common vacuum level puts them.", "standard_errors": "Rough allowances for tied endings, a field in a slab, charge in r²SCAN's bands or a semimetal's gap on the k-mesh. They aren't statistical, and leave out the method's own error."}, "search": ["the learned potential PET-MAD, with D3's dispersion, relaxed 32 placings of 2 pairs of endings, and has a work of separation of 1.70 J/m² for this one", "TiO₂ ends, before relaxing and in one cell of its face, in O₂, Ti₂ at 1.0 Å, O₂ at 1.9 Å, O₂ at 2.3 Å", "NbGa₃ ends, before relaxing and in one cell of its face, in NbGa, Ga₂ at 2.2 Å"], "other_endings": ["in the same DFT with NbGa₃ ending in Ga₂, NbGa at 2.2 Å, which ranks 0.91 J/m² behind: electron barrier 0.16 eV, hole barrier 3.43 eV, dipole −0.64 eV and work of separation 0.81 J/m², with a bare work function of 4.70 eV for NbGa₃ and Ga–O nearest across (its joined cell's furthest atom, of O, moved 0.36 Å; less sure, for charge in r²SCAN's own bands)"], "bonding": "shortest distance across 2.07 Å (Nb–O, the film's atom first); contacts within 1.17 times their covalent radii and 0.7 Å of both atoms' shortest: Nb–O 6.8 per nm² at 2.07 Å, Ga–Ti 6.8 per nm² at 3.06 Å", "structure": {"cell_A": [[5.353, 0.0, 0.0], [0.0, 5.459, 0.0], [0.0, 0.0, 44.8]], "symbols": "O O Ti Ti O O O O Ti Ti O O O O Ti Ti O O O O Ti Ti O O O O Ti Ti O O O O Ti Ti O O O O Ti Ti O O O O Ti Ti O O Ga Ga Nb Ga Ga Ga Nb Ga Ga Ga Nb Ga Ga Ga Nb Ga Ga Ga Nb Ga Ga Ga Nb Ga", "substrate_atoms": 48, "positions_from_the_learned_potential_A": [[4.09, 4.95, 6.88], [5.28, 2.22, 6.88], [4.23, 1.0, 7.87], [5.14, 3.73, 7.87], [0.07, 0.15, 8.86], [3.95, 2.88, 8.86], [1.33, 3.52, 9.12], [2.68, 0.79, 9.12], [1.42, 5.18, 10.14], [2.59, 2.45, 10.15], [2.69, 4.19, 11.12], [1.33, 1.46, 11.11], [3.99, 2.12, 11.5], [0.02, 4.85, 11.5], [4.01, 3.83, 12.46], [5.35, 1.1, 12.46], [5.35, 2.83, 13.43], [4.01, 0.1, 13.43], [1.34, 0.79, 13.82], [2.68, 3.52, 13.82], [1.34, 2.52, 14.79], [2.68, 5.25, 14.79], [2.68, 1.52, 15.77], [1.34, 4.25, 15.77], [4.01, 4.94, 16.15], [5.35, 2.21, 16.15], [4.01, 1.21, 17.13], [5.35, 3.94, 17.13], [5.35, 0.21, 18.1], [4.01, 2.94, 18.1], [1.34, 3.62, 18.49], [2.68, 0.9, 18.49], [1.34, 5.35, 19.46], [2.68, 2.62, 19.46], [2.71, 4.34, 20.45], [1.3, 1.61, 20.44], [3.98, 2.24, 20.85], [0.03, 4.97, 20.84], [4.07, 4.01, 21.77], [5.29, 1.28, 21.76], [5.3, 2.91, 22.85], [4.07, 0.19, 22.85], [1.34, 0.91, 23.08], [2.67, 3.64, 23.08], [1.46, 2.74, 24.04], [2.55, 0.02, 24.04], [2.77, 1.62, 25.0], [1.24, 4.35, 25.0], [2.0, 0.09, 37.91], [4.67, 0.1, 37.92], [0.66, 4.19, 35.64], [0.66, 1.46, 35.76], [4.68, 0.09, 33.54], [2.0, 0.09, 33.55], [0.66, 1.46, 31.38], [0.66, 4.19, 31.36], [2.0, 0.11, 29.19], [4.68, 0.09, 29.19], [0.73, 4.22, 27.07], [0.57, 1.51, 26.93], [4.68, 2.82, 37.91], [2.0, 2.83, 37.92], [3.34, 1.46, 35.64], [3.34, 4.19, 35.76], [2.0, 2.82, 33.54], [4.68, 2.82, 33.55], [3.34, 4.19, 31.38], [3.34, 1.46, 31.37], [4.68, 2.82, 29.19], [2.01, 2.84, 29.19], [3.27, 1.5, 27.07], [3.44, 4.25, 26.94]], "relaxed_positions_A": [[4.09, 4.95, 6.88], [5.28, 2.22, 6.88], [4.23, 1.0, 7.87], [5.14, 3.73, 7.87], [0.07, 0.15, 8.86], [3.95, 2.88, 8.86], [1.33, 3.52, 9.12], [2.68, 0.79, 9.12], [1.42, 5.18, 10.14], [2.59, 2.45, 10.15], [2.69, 4.19, 11.12], [1.33, 1.46, 11.11], [3.99, 2.12, 11.5], [0.02, 4.85, 11.5], [4.01, 3.83, 12.46], [5.35, 1.1, 12.46], [5.35, 2.83, 13.43], [4.01, 0.1, 13.43], [1.34, 0.79, 13.82], [2.68, 3.52, 13.82], [1.34, 2.52, 14.79], [2.68, 5.25, 14.79], [2.68, 1.52, 15.77], [1.34, 4.25, 15.77], [4.01, 4.94, 16.15], [5.35, 2.21, 16.15], [4.01, 1.21, 17.13], [5.35, 3.94, 17.13], [5.35, 0.21, 18.1], [4.01, 2.94, 18.1], [1.34, 3.62, 18.49], [2.68, 0.9, 18.49], [1.34, 5.35, 19.46], [2.68, 2.62, 19.46], [2.68, 4.34, 20.45], [1.33, 1.61, 20.45], [4.01, 2.29, 20.82], [0.01, 5.02, 20.82], [4.06, 4.04, 21.77], [5.31, 1.31, 21.77], [5.35, 2.99, 22.79], [4.02, 0.26, 22.79], [1.28, 0.97, 23.15], [2.73, 3.7, 23.16], [1.46, 2.76, 24.06], [2.55, 0.03, 24.06], [2.93, 1.7, 24.83], [1.08, 4.43, 24.83], [2.0, 0.11, 37.76], [4.68, 0.12, 37.77], [0.67, 4.2, 35.49], [0.67, 1.48, 35.61], [4.68, 0.11, 33.39], [2.01, 0.11, 33.4], [0.66, 1.48, 31.21], [0.68, 4.21, 31.18], [2.01, 0.11, 29.01], [4.69, 0.11, 29.0], [0.79, 4.27, 26.87], [0.51, 1.55, 26.71], [4.68, 2.84, 37.76], [2.0, 2.85, 37.77], [3.34, 1.48, 35.49], [3.34, 4.21, 35.61], [2.01, 2.84, 33.39], [4.68, 2.84, 33.4], [3.35, 4.21, 31.21], [3.34, 1.48, 31.18], [4.68, 2.84, 29.0], [2.0, 2.84, 29.01], [3.23, 1.54, 26.87], [3.5, 4.28, 26.71]], "largest_force_eV_per_A": 0.075}, "notes_on_the_results": {"warnings": ["The Fermi level has reached r²SCAN's own conduction band, whose carriers hold it back, so the barriers are less sure. The edges are read just behind the relaxed atoms."]}, "run_times": ["structure search with the learned potential PET-MAD and D3 (72 atoms): 198 s on 16 vCPUs (Intel Xeon).", "r²SCAN+rVV10 potentials and edges of a bulk crystal in our DFT code (6 atoms): 7 s on 16 vCPUs (Intel Xeon).", "HSE06 band edges of a bulk crystal in our DFT code (6 atoms): 8 s on 16 vCPUs (AMD EPYC).", "r²SCAN+rVV10 relaxation of a slab in our DFT code, 5 runs (24 to 72 atoms): 49 to 228 s each on 16 vCPUs (AMD EPYC).", "r²SCAN+rVV10 single point of a slab in our DFT code, 5 runs (24 to 72 atoms): 19 to 273 s each on 16 vCPUs (AMD EPYC, Intel Xeon)."]}